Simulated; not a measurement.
{"material": "Pc Ag₂ZnSiS₄(010) on Fm-3m SrTe(100)", "family": "junctions of semiconductors and insulators", "design": {"substrate": "SrTe", "film": "Ag2ZnSiS4", "fit": 1}, "method": "One abrupt interface between two stoichiometric slabs in vacuum, at 0 K, with the film strained to the substrate. Indices are on the axes of each space group's standard setting. Each crystal was relaxed beforehand in r²SCAN+rVV10 in VASP. The learned potential PET-MAD ranked its faces and endings, and with D3 chose the arrangement, and but for magnetic metals and some other magnets set the film's thinning and inner displacements and each slab's far face, which DFT holds as they are. r²SCAN+rVV10 in our DFT code (PAW, 480 eV, dipole correction) relaxed up to 6 Å on each side of the interface, and the same atoms of each slab alone, for up to three pairs of endings. The values are those of the pair with the highest work of separation less the cost of its two cuts, which is the potential's less what the bare slabs gain in DFT. Band edges are those of the unstrained bulk crystals in HSE06, plus any spin–orbit shift from r²SCAN in VASP, lined up by the atoms' potentials in each slab's middle, and followed to the interface along any field there.", "check_against_measurements": {"summary": "The valence offsets were compared with published measurements on 103 pairs, whatever face was measured, and the conduction offsets on 40, many of them derived from measured gaps. They were 0.91 and 0.93 eV off (root mean square). Half of the valence offsets were within 0.38 eV, but 19 missed by over 1 eV, and the worst by 3.9 eV. Sorted afterwards, those with a face that is said to be made neutral by a partly filled plane, or with a warning of a field, did no better than predicting no change, and those with a gap of over 6 eV were about 1.2 eV off. The work and the dipole are unchecked. About a fifth of the library was added after this comparison: most of its magnets, ordered alloys and semimetals, every crystal of over 24 atoms, and those with Pr, Nd or a noble gas.", "properties": {"valence offset": {"bar": "missed, with a mean error in a change of 0.92 eV, against a bar of 0.35 and 1.76 for predicting no change", "least_change_taken_as_resolved": "0.95 eV"}, "conduction offset": {"bar": "missed, with a mean error in a change of 0.70 eV, against a bar of 0.35 and 1.42 for predicting no change", "least_change_taken_as_resolved": "0.95 eV"}}}, "known_limit": "Our DFT code often warns that a k-mesh, which is shifted off Γ, lacks the crystal's symmetry. For 107 bulk crystals with that warning, the HSE06 gaps were within 0.1 eV of VASP's. Its effect on the slabs is untested.", "warnings": ["Nothing tests how far the two crystals would react in time, or whether this interface could be grown. Other faces, endings or oxygen contents can give very different values."], "substrate": {"formula": "SrTe", "space_group": "Fm-3m", "lattice_lengths_A": [6.679, 6.679, 6.679], "face": "(100)", "cells_in_the_ending": 1, "outer_planes_before_relaxing": "SrTe, SrTe at 3.3 Å", "on_the_relaxed_bare_face": "each element's outermost atom lies at a depth of 0.0 Å for Te and 0.1 Å for Sr", "hse06_gap_eV": 2.2, "r2scan_rvv10_gap_without_spin_orbit_coupling_eV": 2.1, "spin_orbit_coupling_included": true, "bare_ionisation_energy_eV": 4.62, "bare_electron_affinity_eV": 2.42}, "film": {"formula": "Ag2ZnSiS4", "space_group": "Pc", "lattice_lengths_A": [6.402, 6.529, 10.095], "face": "(010)", "cells_in_the_ending": 1, "outer_planes_before_relaxing": "AgZnS₂, SiS at 1.0 Å, AgS at 1.3 Å", "on_the_relaxed_bare_face": "each element's outermost atom lies at a depth of 0.0 Å for S, 0.8 Å for Ag, 1.0 Å for Zn and 1.1 Å for Si", "note": "The lattice lengths are the unstrained crystal's, and the bare levels the strained film's.", "hse06_gap_eV": 2.98, "r2scan_rvv10_gap_without_spin_orbit_coupling_eV": 2.24, "spin_orbit_coupling_included": true, "bare_ionisation_energy_eV": 6.65, "bare_electron_affinity_eV": 3.67}, "fit": "3 cells of Ag₂ZnSiS₄(010) on 7 of SrTe(100), with [201] along [01-3], in 156.1 Å² and 228 atoms; the film is strained by +3.8% and −0.3% in the plane and −2.0% along its normal", "values": {"valence_offset_eV": -1.06, "conduction_offset_eV": -0.28, "work_of_separation_J_per_m2": 0.47, "shortest_distance_across_A": 2.67, "interface_dipole_eV": 0.98, "alignment": "staggered (type II), with the lower conduction edge in Ag₂ZnSiS₄ and the higher valence edge in SrTe"}, "standard_errors": {}, "definitions": {"valence_offset_eV": "The film's valence edge less the substrate's.", "conduction_offset_eV": "The film's conduction edge less the substrate's.", "work_of_separation_J_per_m2": "The energy to part the interface into two relaxed slabs, with the film still strained.", "shortest_distance_across_A": "The shortest distance between an atom of the substrate and one of the film.", "interface_dipole_eV": "How far joining raises the film's levels against the substrate's, from where a common vacuum level puts them."}, "search": ["the learned potential PET-MAD, with D3's dispersion, relaxed 32 placings, and has a work of separation of 0.48 J/m² for this one", "SrTe ends, before relaxing and in one cell of its face, in SrTe, SrTe at 3.3 Å", "Ag₂ZnSiS₄ ends, before relaxing and in one cell of its face, in AgZnS₂, SiS at 1.0 Å, AgS at 1.3 Å"], "other_endings": [], "bonding": "shortest distance across 2.67 Å (Zn–Te, the film's atom first); contacts within 1.17 times their covalent radii and 0.7 Å of both atoms' shortest: Zn–Te 1.3 per nm² at 2.67–2.70 Å, Ag–Te 1.3 per nm² at 2.80–2.82 Å, S–Sr 3.8 per nm² at 3.04–3.46 Å, Ag–Sr 1.3 per nm² at 3.27–3.75 Å", "structure": {"cell_A": [[4.723, 9.446, 0.0], [-14.169, 4.723, 0.0], [0.0, 0.0, 50.4]], "symbols": "Sr Te Sr Te Sr Te Sr Te Sr Te Sr Te Sr Te Sr Te Sr Te Sr Te Sr Te Sr Te Sr Te Sr Te Sr Te Sr Te Sr Te Sr Te Sr Te Sr Te Sr Te Sr Te Sr Te Sr Te Sr Te Sr Te Sr Te Sr Te Sr Te Sr Te Sr Te Sr Te Sr Te Sr Te Sr Te Sr Te Sr Te Sr Te Sr Te Sr Te Sr Te Sr Te S Ag S Zn S Si Ag S S Ag Si S Zn S Ag S S Ag S Zn S Si Ag S S Ag Si S Zn S Ag S S Ag S Zn S Si Ag S S Ag Si S Zn S Ag S S Ag S Zn S Si Ag S S Ag Si S Zn S Ag S S Ag S Zn S Si Ag S S Ag Si S Zn S Ag S S Ag S Zn S Si Ag S S Ag Si S Zn S Ag S S Ag S Zn S Si Ag S S Ag Si S Zn S Ag S S Ag S Zn S Si Ag S S Ag Si S Zn S Ag S S Ag S Zn S Si Ag S S Ag Si S Zn S Ag S", "substrate_atoms": 84, "positions_from_the_learned_potential_A": [[-7.08, 7.09, 7.0], [-9.44, 4.73, 6.87], [-9.44, 4.73, 10.21], [-7.08, 7.09, 10.26], [-7.08, 7.08, 13.56], [-9.45, 4.72, 13.56], [-9.45, 4.72, 16.9], [-7.08, 7.08, 16.9], [-7.06, 7.11, 20.15], [-9.45, 4.76, 20.18], [-9.23, 4.85, 23.47], [-7.01, 7.23, 23.3], [-7.08, 11.81, 7.0], [-9.44, 9.45, 6.87], [-9.44, 9.45, 10.21], [-7.08, 11.81, 10.26], [-7.08, 11.81, 13.56], [-9.45, 9.45, 13.56], [-9.45, 9.45, 16.9], [-7.08, 11.81, 16.9], [-7.06, 11.84, 20.28], [-9.44, 9.47, 20.27], [-9.3, 9.48, 23.7], [-6.87, 11.89, 23.6], [-2.36, 7.09, 7.0], [-4.72, 4.73, 6.87], [-4.72, 4.73, 10.21], [-2.36, 7.09, 10.26], [-2.36, 7.08, 13.56], [-4.72, 4.72, 13.56], [-4.72, 4.72, 16.9], [-2.36, 7.08, 16.9], [-2.38, 7.05, 20.15], [-4.73, 4.69, 20.19], [-4.92, 4.78, 23.53], [-2.52, 6.97, 23.3], [-7.08, 2.36, 7.0], [-4.72, 9.45, 6.87], [-4.72, 9.45, 10.21], [-7.08, 2.37, 10.26], [-7.08, 2.36, 13.56], [-4.72, 9.45, 13.56], [-4.72, 9.45, 16.9], [-7.08, 2.36, 16.9], [-2.35, 11.79, 20.21], [-4.72, 9.48, 20.15], [-4.61, 9.45, 23.44], [-2.32, 11.76, 23.44], [-11.8, 7.09, 7.0], [-14.16, 4.73, 6.87], [-14.16, 4.73, 10.21], [-11.8, 7.09, 10.26], [-11.81, 7.08, 13.56], [0.0, 0.0, 13.56], [0.0, 0.0, 16.9], [-11.81, 7.08, 16.9], [-11.81, 7.11, 20.31], [0.0, 0.01, 20.36], [-9.46, 14.08, 23.86], [-11.82, 7.17, 23.78], [2.37, 7.09, 7.0], [0.0, 4.73, 6.87], [0.01, 4.73, 10.21], [2.36, 7.09, 10.26], [2.36, 7.08, 13.56], [0.0, 4.72, 13.56], [0.0, 4.72, 16.9], [2.36, 7.08, 16.9], [2.35, 7.06, 20.26], [-0.03, 4.66, 20.3], [-0.17, 4.77, 23.74], [2.3, 6.98, 23.52], [-2.36, 2.36, 7.0], [0.0, 9.45, 6.87], [0.01, 9.45, 10.21], [-2.36, 2.37, 10.26], [-2.36, 2.36, 13.56], [0.0, 9.45, 13.56], [0.0, 9.45, 16.9], [-2.36, 2.36, 16.9], [-2.4, 2.31, 20.29], [-0.0, 9.4, 20.23], [-0.2, 9.24, 23.62], [-2.67, 2.3, 23.71], [-5.35, 9.25, 43.53], [-7.47, 8.33, 42.73], [-4.86, 4.74, 43.24], [-6.96, 4.25, 42.55], [-1.56, 3.74, 42.67], [-3.65, 3.16, 42.44], [-4.56, 7.15, 42.27], [-1.96, 7.63, 42.01], [-5.82, 10.85, 40.36], [-6.72, 2.29, 40.34], [-1.29, 7.93, 39.99], [-5.54, 6.96, 39.86], [-4.86, 9.1, 39.2], [-2.52, 9.46, 39.17], [-3.88, 5.17, 39.16], [-1.5, 6.0, 39.07], [-5.43, 9.15, 36.93], [-7.81, 8.32, 36.83], [-4.87, 4.71, 36.81], [-7.19, 4.36, 36.81], [-1.59, 3.82, 36.1], [-3.63, 3.19, 35.97], [-4.36, 7.02, 35.77], [-1.89, 7.67, 35.65], [-5.83, 10.82, 33.94], [-6.72, 2.29, 33.82], [-1.27, 7.91, 33.62], [-5.53, 6.97, 33.49], [-4.83, 9.08, 32.79], [-2.5, 9.43, 32.78], [-3.88, 5.17, 32.76], [-1.49, 6.0, 32.67], [-5.35, 9.14, 30.49], [-7.75, 8.43, 30.49], [-4.88, 4.71, 30.4], [-7.21, 4.36, 30.41], [-1.65, 3.88, 29.76], [-3.66, 3.18, 29.55], [-4.32, 6.97, 29.28], [-1.85, 7.8, 29.31], [-5.83, 10.7, 27.55], [-6.8, 2.35, 27.05], [-1.21, 7.91, 27.26], [-5.55, 6.77, 26.86], [-4.63, 8.81, 27.25], [-2.59, 9.3, 26.35], [-3.44, 5.29, 26.95], [-1.13, 5.95, 26.49], [-11.64, 7.68, 43.53], [0.41, 2.04, 42.73], [-6.44, 12.61, 43.24], [-8.53, 12.12, 42.55], [-3.14, 11.61, 42.67], [-5.23, 11.03, 42.44], [-10.86, 5.58, 42.27], [-8.25, 6.06, 42.01], [2.05, 4.55, 40.36], [-8.29, 10.16, 40.34], [-7.59, 6.36, 39.99], [-11.84, 5.39, 39.86], [-11.16, 7.53, 39.2], [-8.82, 7.89, 39.17], [-10.17, 3.6, 39.16], [-7.8, 4.43, 39.07], [-11.72, 7.58, 36.93], [0.06, 2.03, 36.83], [-6.44, 12.58, 36.81], [-8.77, 12.23, 36.81], [-3.17, 11.69, 36.1], [-5.21, 11.06, 35.97], [-10.66, 5.45, 35.77], [-8.19, 6.1, 35.65], [2.04, 4.52, 33.94], [-8.3, 10.16, 33.82], [-7.57, 6.33, 33.62], [-11.82, 5.39, 33.49], [-11.12, 7.51, 32.79], [-8.8, 7.85, 32.78], [-10.18, 3.6, 32.76], [-7.79, 4.43, 32.67], [-11.73, 7.63, 30.52], [0.07, 2.15, 30.46], [-6.41, 12.56, 30.41], [-8.75, 12.25, 30.45], [-3.14, 11.75, 29.52], [-5.17, 11.08, 29.56], [-10.52, 5.5, 29.59], [-8.1, 6.2, 29.31], [2.15, 4.52, 27.46], [-8.32, 10.16, 27.5], [-7.69, 6.29, 27.22], [-11.69, 5.23, 27.32], [-11.18, 7.3, 26.38], [-8.89, 7.9, 26.47], [-5.76, 12.79, 26.05], [-8.03, 4.49, 26.2], [-3.77, 1.38, 43.53], [-1.17, 9.91, 42.73], [1.43, 6.31, 43.24], [-0.66, 5.82, 42.55], [-9.43, 10.04, 42.67], [-11.52, 9.46, 42.44], [1.74, 8.73, 42.27], [4.34, 9.2, 42.01], [-4.25, 2.98, 40.36], [-0.42, 3.86, 40.34], [-13.89, 4.78, 39.99], [0.76, 8.54, 39.86], [-3.28, 1.23, 39.2], [-0.95, 1.59, 39.17], [2.42, 6.75, 39.16], [-9.37, 12.3, 39.07], [0.87, 10.73, 36.93], [-1.52, 9.9, 36.83], [1.43, 6.28, 36.81], [-0.89, 5.94, 36.81], [-9.47, 10.12, 36.1], [-11.51, 9.48, 35.97], [1.94, 8.6, 35.77], [4.41, 9.25, 35.65], [-4.26, 2.95, 33.94], [-0.43, 3.87, 33.82], [-13.86, 4.76, 33.62], [0.77, 8.54, 33.49], [-3.25, 1.21, 32.79], [-0.93, 1.55, 32.78], [2.42, 6.75, 32.76], [-9.36, 12.3, 32.67], [0.89, 10.71, 30.47], [-1.53, 10.07, 30.5], [1.44, 6.34, 30.32], [-0.89, 6.01, 30.42], [-9.46, 10.14, 29.78], [-11.49, 9.51, 29.53], [1.95, 8.55, 29.12], [4.38, 9.3, 29.45], [-4.28, 2.98, 27.48], [-0.21, 3.67, 27.7], [-13.77, 4.67, 27.47], [0.74, 8.77, 26.84], [-2.98, 1.49, 26.28], [-0.65, 1.5, 26.45], [2.41, 6.83, 26.37], [-9.31, 12.33, 26.41]], "relaxed_positions_A": [[-7.08, 7.09, 7.0], [-9.44, 4.73, 6.87], [-9.44, 4.73, 10.21], [-7.08, 7.09, 10.26], [-7.08, 7.08, 13.56], [-9.45, 4.72, 13.56], [-9.45, 4.72, 16.9], [-7.08, 7.08, 16.9], [-7.07, 7.12, 20.14], [-9.45, 4.77, 20.19], [-9.25, 4.87, 23.46], [-7.01, 7.24, 23.32], [-7.08, 11.81, 7.0], [-9.44, 9.45, 6.87], [-9.44, 9.45, 10.21], [-7.08, 11.81, 10.26], [-7.08, 11.81, 13.56], [-9.45, 9.45, 13.56], [-9.45, 9.45, 16.9], [-7.08, 11.81, 16.9], [-7.07, 11.84, 20.26], [-9.44, 9.48, 20.29], [-9.31, 9.48, 23.7], [-6.88, 11.89, 23.61], [-2.36, 7.09, 7.0], [-4.72, 4.73, 6.87], [-4.72, 4.73, 10.21], [-2.36, 7.09, 10.26], [-2.36, 7.08, 13.56], [-4.72, 4.72, 13.56], [-4.72, 4.72, 16.9], [-2.36, 7.08, 16.9], [-2.38, 7.05, 20.15], [-4.74, 4.69, 20.2], [-4.92, 4.79, 23.52], [-2.54, 6.98, 23.31], [-7.08, 2.36, 7.0], [-4.72, 9.45, 6.87], [-4.72, 9.45, 10.21], [-7.08, 2.37, 10.26], [-7.08, 2.36, 13.56], [-4.72, 9.45, 13.56], [-4.72, 9.45, 16.9], [-7.08, 2.36, 16.9], [-2.35, 11.8, 20.21], [-4.72, 9.48, 20.15], [-4.63, 9.45, 23.42], [-2.34, 11.78, 23.47], [-11.8, 7.09, 7.0], [-14.16, 4.73, 6.87], [-14.16, 4.73, 10.21], [-11.8, 7.09, 10.26], [-11.81, 7.08, 13.56], [0.0, 0.0, 13.56], [0.0, 0.0, 16.9], [-11.81, 7.08, 16.9], [-11.81, 7.11, 20.28], [-0.0, 0.02, 20.38], [-9.48, 14.09, 23.85], [-11.83, 7.19, 23.82], [2.37, 7.09, 7.0], [0.0, 4.73, 6.87], [0.01, 4.73, 10.21], [2.36, 7.09, 10.26], [2.36, 7.08, 13.56], [0.0, 4.72, 13.56], [0.0, 4.72, 16.9], [2.36, 7.08, 16.9], [2.35, 7.06, 20.24], [-0.03, 4.66, 20.31], [-0.19, 4.78, 23.73], [2.29, 6.99, 23.52], [-2.36, 2.36, 7.0], [0.0, 9.45, 6.87], [0.01, 9.45, 10.21], [-2.36, 2.37, 10.26], [-2.36, 2.36, 13.56], [0.0, 9.45, 13.56], [0.0, 9.45, 16.9], [-2.36, 2.36, 16.9], [-2.41, 2.32, 20.27], [-0.0, 9.41, 20.25], [-0.21, 9.26, 23.61], [-2.68, 2.31, 23.75], [-5.31, 9.26, 43.56], [-7.43, 8.34, 42.77], [-4.83, 4.74, 43.27], [-6.92, 4.25, 42.58], [-1.53, 3.74, 42.71], [-3.62, 3.16, 42.47], [-4.53, 7.16, 42.3], [-1.92, 7.63, 42.05], [-5.79, 10.85, 40.39], [-6.68, 2.29, 40.37], [-1.26, 7.93, 40.03], [-5.51, 6.97, 39.89], [-4.83, 9.11, 39.23], [-2.49, 9.46, 39.2], [-3.85, 5.18, 39.2], [-1.47, 6.0, 39.1], [-5.39, 9.16, 36.96], [-7.78, 8.33, 36.86], [-4.84, 4.71, 36.84], [-7.16, 4.36, 36.84], [-1.56, 3.82, 36.14], [-3.6, 3.19, 36.0], [-4.33, 7.02, 35.81], [-1.86, 7.68, 35.69], [-5.8, 10.82, 33.97], [-6.69, 2.29, 33.86], [-1.24, 7.91, 33.66], [-5.49, 6.97, 33.53], [-4.8, 9.09, 32.82], [-2.47, 9.43, 32.82], [-3.85, 5.17, 32.79], [-1.46, 6.0, 32.7], [-5.33, 9.15, 30.54], [-7.71, 8.41, 30.5], [-4.85, 4.72, 30.43], [-7.18, 4.36, 30.42], [-1.62, 3.86, 29.8], [-3.64, 3.18, 29.59], [-4.33, 6.97, 29.27], [-1.86, 7.77, 29.33], [-5.83, 10.7, 27.59], [-6.8, 2.38, 27.01], [-1.21, 7.9, 27.27], [-5.54, 6.76, 26.91], [-4.63, 8.81, 27.23], [-2.56, 9.31, 26.38], [-3.42, 5.27, 26.93], [-1.12, 5.94, 26.5], [-11.61, 7.68, 43.56], [0.44, 2.04, 42.77], [-6.41, 12.61, 43.27], [-8.5, 12.12, 42.58], [-3.1, 11.61, 42.71], [-5.19, 11.03, 42.47], [-10.83, 5.58, 42.3], [-8.22, 6.06, 42.05], [2.08, 4.55, 40.39], [-8.26, 10.16, 40.37], [-7.56, 6.36, 40.03], [-11.81, 5.39, 39.89], [-11.12, 7.53, 39.23], [-8.79, 7.89, 39.2], [-10.14, 3.6, 39.2], [-7.77, 4.43, 39.1], [-11.69, 7.58, 36.96], [0.09, 2.03, 36.86], [-6.41, 12.58, 36.84], [-8.73, 12.24, 36.84], [-3.14, 11.69, 36.14], [-5.18, 11.06, 36.0], [-10.62, 5.45, 35.81], [-8.16, 6.1, 35.69], [2.07, 4.53, 33.97], [-8.27, 10.17, 33.86], [-7.54, 6.33, 33.66], [-11.79, 5.39, 33.53], [-11.09, 7.51, 32.82], [-8.77, 7.85, 32.82], [-10.14, 3.6, 32.79], [-7.76, 4.43, 32.7], [-11.72, 7.63, 30.56], [0.09, 2.13, 30.48], [-6.39, 12.57, 30.45], [-8.72, 12.24, 30.47], [-3.12, 11.75, 29.54], [-5.15, 11.09, 29.59], [-10.51, 5.51, 29.59], [-8.09, 6.19, 29.35], [2.15, 4.51, 27.51], [-8.34, 10.21, 27.48], [-7.69, 6.31, 27.24], [-11.69, 5.22, 27.35], [-11.18, 7.29, 26.4], [-8.88, 7.92, 26.51], [-5.8, 12.77, 26.05], [-8.06, 4.51, 26.24], [-3.74, 1.38, 43.56], [-1.14, 9.91, 42.77], [1.47, 6.31, 43.27], [-0.63, 5.82, 42.58], [-9.4, 10.04, 42.71], [-11.49, 9.46, 42.47], [1.77, 8.73, 42.3], [4.37, 9.21, 42.05], [-4.22, 2.98, 40.39], [-0.39, 3.86, 40.37], [-13.86, 4.78, 40.03], [0.79, 8.54, 39.89], [-3.25, 1.23, 39.23], [-0.92, 1.59, 39.2], [2.45, 6.75, 39.2], [-9.34, 12.3, 39.1], [0.9, 10.73, 36.96], [-1.48, 9.9, 36.86], [1.46, 6.28, 36.84], [-0.86, 5.94, 36.84], [-9.43, 10.12, 36.14], [-11.47, 9.48, 36.0], [1.97, 8.6, 35.81], [4.44, 9.25, 35.69], [-4.22, 2.95, 33.97], [-0.39, 3.87, 33.86], [-13.83, 4.76, 33.66], [0.8, 8.54, 33.53], [-3.22, 1.21, 32.82], [-0.9, 1.56, 32.82], [2.45, 6.75, 32.79], [-9.33, 12.3, 32.7], [0.89, 10.72, 30.53], [-1.52, 10.05, 30.5], [1.47, 6.33, 30.38], [-0.86, 6.0, 30.43], [-9.43, 10.13, 29.8], [-11.46, 9.51, 29.56], [1.96, 8.54, 29.15], [4.38, 9.29, 29.48], [-4.28, 2.98, 27.53], [-0.23, 3.68, 27.7], [-13.77, 4.67, 27.49], [0.75, 8.76, 26.9], [-2.98, 1.48, 26.3], [-0.66, 1.51, 26.48], [2.37, 6.77, 26.33], [-9.36, 12.34, 26.43]], "largest_force_eV_per_A": 0.021}, "run_times": ["structure search with the learned potential PET-MAD and D3 (228 atoms): 474 s on 16 vCPUs (AMD EPYC).", "r²SCAN+rVV10 potentials and edges of a bulk crystal in our DFT code, 2 runs (2 to 16 atoms): 7 to 14 s each on 16 vCPUs (AMD EPYC).", "HSE06 band edges of a bulk crystal in our DFT code, 2 runs (2 to 16 atoms): 7 to 9 s each on 16 vCPUs (AMD EPYC).", "r²SCAN+rVV10 relaxation of a slab in our DFT code, 3 runs (84 to 228 atoms): 106 to 842 s each on 16 vCPUs (AMD EPYC).", "r²SCAN+rVV10 single point of a slab in our DFT code, 3 runs (84 to 228 atoms): 42 to 307 s each on 16 vCPUs (AMD EPYC, Intel Xeon)."]}